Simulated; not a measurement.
{"series": "Adsorption of the compounds MCl4 on hydroxylated bixbyite In₂O₃(111), with 3.4 bridging OH per nm², beyond DFT", "what_changes": "the central atom M", "about": "These values are gathered from the members' own records, and the series may have further members that aren't given here. A pair of members is compared in the methods that have both. The methods disagree on it if two put it in opposite orders, each by more than any stated margin, and it's otherwise too close to tell if one is within that margin. Signs are counted likewise. A percentage is null where the mean size is within the margin. Agreement between methods doesn't show that they're right.", "quantities": [{"quantity": "adsorption energy, in eV", "methods_and_checks": ["Plane-wave PAW DFT, with one adsorbate in a periodic slab's cell. A learned potential proposed the poses, r²SCAN+rVV10 relaxed the best, and the other functionals took its lowest structure, which they relaxed again on metals and left as it was elsewhere, so another form may be lower in them. Each value is for the lowest structure found in which the adsorbate stays whole, counted from the clean slab and the free adsorbate, and is negative for binding. A member that reacted in every start, or in effect in its lowest structure, is missing. Reactions weren't searched for and no barrier was calculated, so a member with no remark on a lower product may be only metastable too. Members can also differ in their cell, as each one's coverage shows, and unlike surfaces in their slab's thickness and in how fully they're ended. The methods beyond DFT are single points on r²SCAN+rVV10's structures. The RPA takes the whole slab and PBEsol's orbitals, and rSE adds renormalised single excitations. A CCSD(T)-corrected value is RPA+rSE's on the slab, or failing that r²SCAN+rVV10's, plus CCSD(T)'s difference from it on a capped cluster."], "members": [{"member": "SiCl4", "note": "0.6 per nm²; Si bonded to the surface's O at 1.62 Å, hydrogen-bonded, with 1 Si–Cl bond much stretched, with 1 In–O bond of the slab opened; the search also met a lower product of a reaction, at -2.89 eV in r²SCAN+rVV10; in r²SCAN+rVV10 its class is unchecked against measurements; its own record has a doubt; in RPA+rSE its class is unchecked against measurements", "RPA+rSE": -1.31, "RPA": -1.14, "r²SCAN+rVV10": -1.51, "rev-vdW-DF2": -1.19, "RPBE-D3": -1.05, "HSE06-D3": -1.73, "ωB97M-V": -1.55}, {"member": "TiCl4", "note": "0.6 per nm²; Ti bonded to the surface's O at 1.67 Å, hydrogen-bonded, with 1 In–O and 1 O–H bonds of the slab opened; in r²SCAN+rVV10 its class is unchecked against measurements; in RPA+rSE its class is unchecked against measurements", "RPA+rSE": -2.51, "RPA": -2.58, "r²SCAN+rVV10": -2.78, "rev-vdW-DF2": -2.09, "RPBE-D3": -1.98, "HSE06-D3": -3.07, "ωB97M-V": -2.99}, {"member": "HfCl4", "note": "0.6 per nm²; Hf bonded to the surface's O at 2.02 Å, hydrogen-bonded, with 2 In–O bonds of the slab opened; the search also met a lower product of a reaction, at -3.58 eV in r²SCAN+rVV10; in r²SCAN+rVV10 its class is unchecked against measurements; in RPA+rSE its class is unchecked against measurements", "RPA+rSE": -2.99, "RPA": -2.81, "r²SCAN+rVV10": -3.09, "rev-vdW-DF2": -2.41, "RPBE-D3": -2.12, "HSE06-D3": -3.31, "ωB97M-V": -3.3}], "agreement": {"margin": 0.05, "all methods": {"on_each_member's_sign": {"agree": 3, "disagree": 0}, "on_each_pair's_order": {"agree": 3, "disagree": 0}}, "RPA against RPA+rSE": {"on_each_member's_sign": {"agree": 3, "disagree": 0}, "on_each_pair's_order": {"agree": 3, "disagree": 0}, "mean_difference": 0.0933, "mean_absolute_difference_as_percent_of_the_mean_size": 6.2, "mean_absolute_difference_in_changes_between_members_as_percent_of_their_mean_size": 14.9}, "r²SCAN+rVV10 against RPA+rSE": {"on_each_member's_sign": {"agree": 3, "disagree": 0}, "on_each_pair's_order": {"agree": 3, "disagree": 0}, "mean_difference": -0.19, "mean_absolute_difference_as_percent_of_the_mean_size": 8.4, "mean_absolute_difference_in_changes_between_members_as_percent_of_their_mean_size": 10.1}, "rev-vdW-DF2 against RPA+rSE": {"on_each_member's_sign": {"agree": 3, "disagree": 0}, "on_each_pair's_order": {"agree": 3, "disagree": 0}, "mean_difference": 0.373, "mean_absolute_difference_as_percent_of_the_mean_size": 16.4, "mean_absolute_difference_in_changes_between_members_as_percent_of_their_mean_size": 27.4}, "RPBE-D3 against RPA+rSE": {"on_each_member's_sign": {"agree": 3, "disagree": 0}, "on_each_pair's_order": {"agree": 3, "disagree": 0}, "mean_difference": 0.553, "mean_absolute_difference_as_percent_of_the_mean_size": 24.4, "mean_absolute_difference_in_changes_between_members_as_percent_of_their_mean_size": 36.3}, "HSE06-D3 against RPA+rSE": {"on_each_member's_sign": {"agree": 3, "disagree": 0}, "on_each_pair's_order": {"agree": 3, "disagree": 0}, "mean_difference": -0.433, "mean_absolute_difference_as_percent_of_the_mean_size": 19.1, "mean_absolute_difference_in_changes_between_members_as_percent_of_their_mean_size": 14.3}, "ωB97M-V against RPA+rSE": {"on_each_member's_sign": {"agree": 3, "disagree": 0}, "on_each_pair's_order": {"agree": 3, "disagree": 0}, "mean_difference": -0.343, "mean_absolute_difference_as_percent_of_the_mean_size": 15.1, "mean_absolute_difference_in_changes_between_members_as_percent_of_their_mean_size": 14.3}}}]}